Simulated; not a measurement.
{"property": "how strain changes a point defect's energies", "host": "monoclinic ZrO2", "formula": "ZrO2", "defect": "Cl on a site of O paired with a vacancy of O", "symbol": "Cl_O–v_O", "method": "Plane-wave PAW DFT, in a supercell of 144 sites with one k-point away from Γ, Gaussian smearing of 0.01 eV and no symmetry, at 0 K and without vibrations, dispersion or spin–orbit coupling. Each charge starts from its own lowest site, structure and spin, which a search of many sites, rebonded shapes and random moves had found in r²SCAN and HSE06, without strain and with an older build. HSE06 relaxed the atoms to 0.005 eV/Å without strain, and to 0.01 at each strain of the series. DD-r²SCAN and r²SCAN each moved the atoms again, without strain. Each method has its own lattice and elastic constants, and its cutoff's middle is 510 eV in HSE06, 570 eV in DD-r²SCAN and 570 eV in r²SCAN. DD-r²SCAN is a dielectric-dependent global hybrid on r²SCAN, whose 20.6% of exact exchange is the inverse of r²SCAN's optical permittivity. Each relaxed cell was searched for lower electronic states, with an open shell's net spin held. A strained one starts from the unstrained structure and magnetic order, so another form may come lower under strain. Dipoles come from the stress less the perfect supercell's, averaged over the defect's own symmetry. Charged formation energies have Kumagai and Oba's correction, with r²SCAN's static permittivity and its slope in the strain. Their dipoles take the band edge's own slope, in place of the program's estimated offset.", "known_error": "Against measurements, and as a share of their mean size, HSE06 missed the volumes of 12 dopants in Si, Ge, GaAs and diamond by 20% on average, the pressure shifts of 16 levels in Si, Ge, GaAs and InP by 19%, and the traceless dipoles of 6 defects in Si and diamond by 26%, with every clear sign right. Most of those levels' shifts are largely the band's own. No other host was checked, and so no oxide or nitride.", "definitions": "Strain and stress are positive in tension. The conventional cell's a lies along x and its b in the plane of x and y, and tensors are listed as xx, yy, zz, yz, xz and xy. The elastic dipole is minus the formation energy's slope in the strain, with the atoms' chemical potentials fixed. The relaxation volume is that energy's slope in the pressure, where 1 Å³ is 6.24 meV/GPa. It's the crystal's change of volume at a fixed number of sites. An atom's listed neighbours are only its nearest, and may leave out bonds that are over about a tenth longer. So these volumes and the series leave out the new site that a vacancy's atom may take elsewhere, which its formation volume and enthalpy would include. A charged defect's values depend on where its electrons go, and have the Fermi level tied to the valence band's top unless they name the conduction band. Where a strain splits either edge, dipoles and slopes take its mean, while the series takes the highest valence state and the lowest conduction one. Under biaxial strain the crystal is a film on the named plane with a free face, and under uniaxial stress a bar along the named direction with free sides, both by linear elasticity. The values hold only for the printed form and its copies under the host's symmetry. Any form on an unlike site or along an unlike bond wasn't strained, though it can lie close in energy and have slopes of the other sign.", "notes": ["By the search it can also take the charge -2, -1, 0 and +5, at which it wasn't strained.", "All the methods share a supercell and k-point that needn't have the host's symmetry. Where an unpaired electron has nearly equal orbitals to choose from, that can pick one or turn the dipole."], "host_crystal": {"space_group": "P2_1/c", "a_b_c_Å": {"HSE06": [5.15, 5.197, 5.323], "DD-r²SCAN": [5.135, 5.199, 5.305], "r²SCAN": [5.153, 5.225, 5.33]}, "β_in_HSE06_degrees": 99.6, "volume_per_atom_Å3": {"HSE06": 11.71, "DD-r²SCAN": 11.65, "r²SCAN": 11.8}, "bulk_modulus_GPa": {"HSE06": 203, "DD-r²SCAN": 185, "r²SCAN": 176}, "elastic_constants_in_HSE06_GPa": {"C11": 344, "C12": 177, "C13": 107, "C15": 45, "C22": 393, "C23": 170, "C25": -6, "C33": 293, "C35": 1, "C44": 87, "C46": -10, "C55": 92, "C66": 130}, "band_gap_eV": {"HSE06": 5.3, "DD-r²SCAN": 6.02, "r²SCAN": 4.15}, "gap_under_pressure_meV_per_GPa": {"HSE06": -3.6, "DD-r²SCAN": 1.9, "r²SCAN": 0.8}, "dipole_to_add_per_unit_charge_for_the_conduction_band_in_HSE06_eV": [0.1, 3.7, -3.5, 0.0, -2.1, 0.0]}, "states": [{"charge": 3, "net_spin_μB": 0, "structure_in_HSE06": {"point_group_within_0.1_Å": "1", "in_words": "One Cl lies between the sites, with 3 Zr at 2.50 to 2.66 Å, 5 O at 2.64 to 2.75 Å and 1 Zr at 2.84 Å. A site of O, which in the perfect crystal has 3 neighbours at a mean 2.08 Å, is empty, with 3 Zr at 2.29 to 2.38 Å from its middle. A site of O, which in the perfect crystal has 3 neighbours at a mean 2.08 Å, is empty, with 3 Zr at 2.22 to 2.34 Å from its middle. The host's other largest moves are Zr by 0.36 Å and O by 0.34 Å.", "nearest_atoms_Å": ["Cl -0.10 0.31 -0.26", "Zr -1.58 -1.77 -1.50", "Zr 1.64 1.04 -2.03", "Zr 0.64 0.99 3.44", "Zr -2.11 1.43 1.09", "Zr 1.23 -1.56 0.72", "O 2.54 -0.23 -0.38", "O 0.62 0.03 -3.54", "O -0.61 -2.32 0.36", "O -2.70 -0.15 -0.25", "O -0.13 2.13 -2.31", "O -0.75 2.87 0.42"]}, "Bader_charges_and_volumes_in_HSE06": "Cl -0.72 e and 20.7 Å³; the perfect host's O -1.36 e and 12.7 Å³; the perfect host's Zr +2.73 e and 9.8 Å³", "elastic_dipole_eV": {"HSE06": [10.0, 13.6, 13.9, -2.4, 3.2, -1.4], "DD-r²SCAN": [9.5, 14.4, 11.5, -2.6, 3.5, -1.7], "r²SCAN": [9.7, 14.3, 11.3, -2.5, 3.1, -1.5]}, "relaxation_volume_Å3": {"HSE06": 9.2, "DD-r²SCAN": 8.4, "r²SCAN": 8.9}, "relaxation_volume_with_the_Fermi_level_at_the_conduction_band_Å3": {"HSE06": 7.5, "DD-r²SCAN": 9.3, "r²SCAN": 9.3}, "slopes_of_the_formation_energy": {"meV_per_%_of_biaxial_strain": {"(0 0 1)": {"HSE06": -90, "DD-r²SCAN": -111, "r²SCAN": -115}}, "meV_per_%_of_strain_under_uniaxial_stress": {"[1 0 0]": {"HSE06": -10, "DD-r²SCAN": -9, "r²SCAN": -13}}}}, {"charge": 2, "net_spin_μB": 1, "structure_in_HSE06": {"point_group_within_0.04_Å": "1", "in_words": "One Cl lies between the sites, with 2 Zr at 2.43 to 2.54 Å, 5 O at 2.70 to 2.88 Å, 1 Zr at 2.74 Å and 1 Zr at 3.00 Å. A site of O, which in the perfect crystal has 3 neighbours at a mean 2.08 Å, is empty, with 3 Zr at 2.17 to 2.30 Å from its middle. A site of O, which in the perfect crystal has 3 neighbours at a mean 2.08 Å, is empty, with 3 Zr at 2.25 to 2.40 Å from its middle. The host's other largest moves are Zr by 0.39 Å and O by 0.34 Å. The largest moments, in μB, are 0.26 on Zr, 0.24 on Zr and 0.17 on Zr.", "nearest_atoms_Å": ["Cl 0.34 0.46 -0.15", "Zr 1.40 -2.70 -0.14", "Zr -1.19 -2.25 -2.41", "Zr 0.89 0.30 2.53", "Zr -1.99 -0.07 0.32", "Zr 1.44 2.75 -0.28", "O 2.29 1.53 1.46", "O -0.89 -0.73 2.02", "O 0.69 2.10 -2.26", "O 1.99 -1.22 1.28", "O 2.42 -1.10 -1.37", "Zr 1.74 0.41 -2.79"]}, "Bader_charges_and_volumes_in_HSE06": "Cl -0.75 e and 19.8 Å³", "elastic_dipole_eV": {"HSE06": [4.4, 14.1, 4.0, -2.6, 1.9, 3.1], "DD-r²SCAN": [3.0, 14.1, 0.9, -2.5, 2.4, 3.3], "r²SCAN": [3.3, 13.6, 1.4, -2.3, 2.2, 2.9]}, "relaxation_volume_Å3": {"HSE06": 4.0, "DD-r²SCAN": 1.0, "r²SCAN": 1.7}, "relaxation_volume_with_the_Fermi_level_at_the_conduction_band_Å3": {"HSE06": 2.9, "DD-r²SCAN": 1.6, "r²SCAN": 1.9}, "slopes_of_the_formation_energy": {"meV_per_%_of_biaxial_strain": {"(0 0 1)": {"HSE06": -139, "DD-r²SCAN": -153, "r²SCAN": -147}}, "meV_per_%_of_strain_under_uniaxial_stress": {"[1 0 0]": {"HSE06": 27, "DD-r²SCAN": 46, "r²SCAN": 38}}}}, {"charge": 1, "net_spin_μB": 0, "structure_in_HSE06": {"point_group_within_0.1_Å": "1", "in_words": "One Cl lies between the sites, with 3 Zr at 2.48 to 2.56 Å, 5 O at 2.58 to 2.91 Å and 1 Zr at 2.72 Å. A site of O, which in the perfect crystal has 3 neighbours at a mean 2.08 Å, is empty, with 3 Zr at 2.29 to 2.35 Å from its middle. A site of O, which in the perfect crystal has 3 neighbours at a mean 2.08 Å, is empty, with 3 Zr at 2.01 to 2.17 Å from its middle. The host's other largest moves are O by 0.32 Å and Zr by 0.30 Å.", "nearest_atoms_Å": ["Cl 0.17 -0.21 0.57", "Zr 1.81 -1.33 -1.29", "Zr -1.13 1.27 -1.00", "Zr -0.62 -0.95 -3.52", "Zr 1.60 1.76 1.34", "Zr -1.70 -1.13 1.91", "O -2.54 0.11 0.16", "O 0.65 2.31 -0.53", "O 2.67 0.17 0.07", "O 0.04 -2.28 2.24", "O 2.10 0.21 2.71"]}, "Bader_charges_and_volumes_in_HSE06": "Cl -0.76 e and 19.1 Å³", "elastic_dipole_eV": {"HSE06": [11.0, 6.7, 14.3, -4.2, 1.1, 6.7], "DD-r²SCAN": [12.3, 6.9, 15.8, -4.5, 0.8, 7.2], "r²SCAN": [12.2, 7.2, 15.1, -4.3, 0.8, 6.5]}, "relaxation_volume_Å3": {"HSE06": 9.3, "DD-r²SCAN": 12.1, "r²SCAN": 12.3}, "relaxation_volume_with_the_Fermi_level_at_the_conduction_band_Å3": {"HSE06": 8.8, "DD-r²SCAN": 12.4, "r²SCAN": 12.5}, "slopes_of_the_formation_energy": {"meV_per_%_of_biaxial_strain": {"(0 0 1)": {"HSE06": -37, "DD-r²SCAN": -29, "r²SCAN": -39}}, "meV_per_%_of_strain_under_uniaxial_stress": {"[1 0 0]": {"HSE06": -59, "DD-r²SCAN": -84, "r²SCAN": -79}}}}], "levels": [{"transition": "(+3/+2)", "notes": ["These charges' lowest forms are different centres, on unlike sites, along unlike axes or with their parts exchanged. So this level and its shifts hold only if the defect can move from one to the other."], "above_the_valence_band_eV": {"HSE06": 3.88, "DD-r²SCAN": 4.16, "r²SCAN": 3.0}, "growth_of_its_distance_from_the_valence_band_meV_per_GPa": {"HSE06": -33, "DD-r²SCAN": -46, "r²SCAN": -45}, "growth_of_its_distance_from_the_conduction_band_meV_per_GPa": {"HSE06": 29, "DD-r²SCAN": 48, "r²SCAN": 46}}, {"transition": "(+2/+1)", "notes": ["These charges' lowest forms are different centres, on unlike sites, along unlike axes or with their parts exchanged. So this level and its shifts hold only if the defect can move from one to the other."], "above_the_valence_band_eV": {"HSE06": 4.13, "DD-r²SCAN": 4.65, "r²SCAN": 3.47}, "growth_of_its_distance_from_the_valence_band_meV_per_GPa": {"HSE06": 33, "DD-r²SCAN": 69, "r²SCAN": 67}, "growth_of_its_distance_from_the_conduction_band_meV_per_GPa": {"HSE06": -37, "DD-r²SCAN": -68, "r²SCAN": -66}}], "agreement_of_the_methods": "Each of the defect's volumes and slopes has 3 methods. Of the 16 that aren't close to zero, they agree on every sign, and their range is a median 29% of the largest size. They agree on the order of the charges' volumes.", "series_in_HSE06": {"hydrostatic_pressure": {"volume_change_%": [-1.5, 0.0, 1.5], "pressure_GPa": [2.91, 0.0, -3.05], "band_gap_eV": [5.294, 5.296, 5.311], "charge_+3": {"change_in_formation_energy_meV": [162, 0, -197], "the_same_at_the_conduction_band_meV": [156, 0, -152], "mean_distance_from_Cl_to_its_3_nearest_Zr_Å": [2.56, 2.583, 2.606], "mean_distance_from_an_empty_site_of_O_to_its_neighbours_Å": [2.293, 2.306, 2.321]}, "charge_+2": {"change_in_formation_energy_meV": [52, 0, -103], "the_same_at_the_conduction_band_meV": [48, 0, -74], "mean_distance_from_Cl_to_its_2_nearest_Zr_Å": [2.48, 2.488, 2.496], "mean_distance_from_an_empty_site_of_O_to_its_neighbours_Å": [2.26, 2.272, 2.287]}, "charge_+1": {"change_in_formation_energy_meV": [185, 0, -177], "the_same_at_the_conduction_band_meV": [183, 0, -162], "mean_distance_from_Cl_to_its_4_nearest_Zr_Å": [2.553, 2.57, 2.588], "mean_distance_from_an_empty_site_of_O_to_its_neighbours_Å": [2.189, 2.201, 2.216]}, "(+3/+2)_between_different_centres_above_the_valence_band_eV": [3.765, 3.875, 3.969], "(+2/+1)_between_different_centres_above_the_valence_band_eV": [4.265, 4.131, 4.058]}, "biaxial_strain_on_(0 0 1)": {"strain_%": [-2.0, -1.0, 0.0, 1.0, 2.0], "stress_GPa": [-8.19, -4.09, 0.0, 3.97, 7.74], "volume_change_per_unit_strain": 1.05, "band_gap_eV": [5.553, 5.396, 5.296, 5.226, 5.17], "rise_of_the_valence_top_beyond_its_mean_slope_meV": [-42, -12, 0, -10, -36], "charge_+3": {"change_in_formation_energy_meV": [30, 48, 0, -121, -299], "the_same_at_the_conduction_band_meV": [801, 348, 0, -332, -677], "mean_distance_from_Cl_to_its_3_nearest_Zr_Å": [2.56, 2.57, 2.583, 2.596, 2.611], "mean_distance_from_an_empty_site_of_O_to_its_neighbours_Å": [2.285, 2.295, 2.306, 2.319, 2.333]}, "charge_+2": {"change_in_formation_energy_meV": [231, 122, 0, -155, -341], "the_same_at_the_conduction_band_meV": [744, 321, 0, -295, -593], "mean_distance_from_Cl_to_its_2_nearest_Zr_Å": [2.453, 2.469, 2.488, 2.508, 2.53], "mean_distance_from_an_empty_site_of_O_to_its_neighbours_Å": [2.248, 2.259, 2.272, 2.287, 2.301]}, "charge_+1": {"change_in_formation_energy_meV": [15, 18, 0, -51, -129], "the_same_at_the_conduction_band_meV": [272, 118, 0, -121, -255], "mean_distance_from_Cl_to_its_4_nearest_Zr_Å": [2.543, 2.556, 2.57, 2.585, 2.6], "mean_distance_from_an_empty_site_of_O_to_its_neighbours_Å": [2.176, 2.187, 2.201, 2.216, 2.232]}, "(+3/+2)_between_different_centres_above_the_valence_band_eV": [4.075, 3.948, 3.875, 3.841, 3.833], "(+2/+1)_between_different_centres_above_the_valence_band_eV": [3.916, 4.028, 4.131, 4.235, 4.343], "notes": ["At -2%, the two levels of the charge +2 are in reverse order, so these forms give it no stable range there, though another of its centres might."]}, "uniaxial_stress_along_[1 0 0]": {"strain_%": [-1.0, 0.0, 1.0], "stress_GPa": [-2.3, 0.0, 2.43], "volume_change_per_unit_strain": 0.47, "band_gap_eV": [5.296, 5.296, 5.285], "charge_+3": {"change_in_formation_energy_meV": [16, 0, -19], "the_same_at_the_conduction_band_meV": [16, 0, -53], "mean_distance_from_Cl_to_its_3_nearest_Zr_Å": [2.57, 2.583, 2.595], "mean_distance_from_an_empty_site_of_O_to_its_neighbours_Å": [2.303, 2.306, 2.311]}, "charge_+2": {"change_in_formation_energy_meV": [-33, 0, 17], "the_same_at_the_conduction_band_meV": [-33, 0, -5], "mean_distance_from_Cl_to_its_2_nearest_Zr_Å": [2.481, 2.488, 2.495], "mean_distance_from_an_empty_site_of_O_to_its_neighbours_Å": [2.27, 2.272, 2.276]}, "charge_+1": {"change_in_formation_energy_meV": [64, 0, -58], "the_same_at_the_conduction_band_meV": [64, 0, -69], "mean_distance_from_Cl_to_its_4_nearest_Zr_Å": [2.564, 2.57, 2.577], "mean_distance_from_an_empty_site_of_O_to_its_neighbours_Å": [2.199, 2.201, 2.205]}, "(+3/+2)_between_different_centres_above_the_valence_band_eV": [3.826, 3.875, 3.912], "(+2/+1)_between_different_centres_above_the_valence_band_eV": [4.228, 4.131, 4.056]}}, "run_times": ["HSE06 relaxation and search for lower states of the perfect supercell, in the DFT code (144 atoms): 37 s on one H200.", "HSE06 relaxation and search for lower states, in the DFT code, 3 runs (143 atoms): 31 to 35 s each on one H200.", "HSE06 relaxations and searches for lower states under strain of the perfect supercell, in the DFT code, 2 runs (144 atoms): 54 to 107 s each on one H100.", "HSE06 relaxations and searches for lower states under strain of the perfect supercell, in the DFT code (144 atoms): 51 s on one H200.", "HSE06 relaxations and searches for lower states under strain, in the DFT code, 3 runs (143 atoms): 199 to 233 s each on one H200.", "DD-r²SCAN relaxation and search for lower states of the perfect supercell, in the DFT code (144 atoms): 49 s on one H200.", "DD-r²SCAN relaxation and search for lower states, in the DFT code, 3 runs (143 atoms): 47 to 53 s each on one H200.", "r²SCAN relaxation and search for lower states of the perfect supercell, in the DFT code (144 atoms): 147 s on 8 vCPUs (AMD EPYC).", "r²SCAN relaxation and search for lower states, in the DFT code, 3 runs (143 atoms): 223 to 386 s each on 8 vCPUs (AMD EPYC)."]}